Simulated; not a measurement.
{"formula": "Ca2InVO6", "space_group": "P2_1/c", "property": "phonon spectrum", "method": {"name": "harmonic phonons by finite displacements in r²SCAN", "program": "The DFT code for the forces and phonopy 4.13 for the interpolation, with our own scripts for the force constants and sums", "known_error": "In our tests of r²SCAN on insulators without moments, the highest optical frequency at Γ, without any longitudinal shift, was typically 1.3% from the measured one (91 crystals) and the entropy at 298 K 1.2% (62), with nine in ten within about 6 and 4%, but one soft polar mode was 30% too low."}, "notes": ["The force constants are from frozen waves at 8 distinct wavevectors, on a superlattice that is at least 10 Å across.", "The LO–TO splitting is from Born charges and ε∞ found by perturbation theory with r²SCAN.", "The sums over the modes are given whether or not the crystal survives to each temperature, and leave out anharmonicity and thermal expansion.", "An instability between the calculated wavevectors could be missed, as could a weak one to a uniform strain.", "The Debye temperature is that of a Debye spectrum with the same mean frequency, and can lie far from the usual one, which rests on the sound waves.", "The dispersion's lines are in the reciprocal axes of the conventional cell, and run from Γ up to the wave that doubles the primitive cell. A point with * is interpolated, which is least sure for the lowest branches, and can make a real mode imaginary. At ζ = 0 the longitudinal modes have their shift for that direction.", "Wavevectors q are in the reciprocal axes of the conventional cell.", "The remaining notes are on the crystal's structure and ground state.", "In our tests on thirteen oxides of pentavalent V, the gap in r²SCAN was from 13% narrower than the measured one to 30% wider, and more often wider."], "structure": {"cell": {"a": 5.404, "b": 5.593, "c": 9.45, "beta": 125.08}, "sites": [["Ca", "4e", 0.2346, 0.0553, 0.7485], ["In", "2a", 0, 0, 0], ["V", "2d", 0.5, 0, 0.5], ["O", "4e", 0.172, 0.1861, 0.4534], ["O", "4e", 0.2641, 0.7207, 0.446], ["O", "4e", 0.3634, 0.0323, 0.2677]], "relaxed_in": "r²SCAN", "starting_structure": "a guess, made by putting other elements into a known structure and scaling its cell"}, "values": {"has_imaginary_modes": false, "highest_frequency_cm-1": 761, "optical_frequencies_at_gamma_cm-1": [98, 108, 116, 118, 129, 155, 160, 161, 164, 166, 168, 182, 192, 197, 202, 202, 206, 220, 222, 225, 250, 258, 265, 265, 282, 292, 303, 312, 313, 316, 320, 329, 335, 355, 362, 381, 388, 400, 432, 434, 441, 441, 451, 471, 472, 492, 494, 497, 516, 531, 547, 550, 553, 565, 670, 741, 761], "frequencies_at_zone_boundary_cm-1": {"q = (0, 0, 1/2)": [73, 73, 82, 82, 125, 125, 147, 147, 156, 156, 174, 174, 180, 180, 186, 186, 189, 189, 211, 211, 224, 224, 227, 227, 258, 258, 268, 268, 300, 300, 316, 316, 333, 333, 361, 361, 366, 366, 373, 373, 436, 436, 442, 442, 462, 462, 478, 478, 487, 487, 509, 509, 527, 527, 559, 559, 706, 706, 754, 754], "q = (1/2, 0, 0)": [86, 86, 90, 95, 107, 114, 118, 128, 138, 142, 153, 157, 168, 188, 190, 199, 202, 216, 227, 229, 231, 241, 243, 252, 262, 264, 267, 274, 277, 281, 291, 307, 316, 316, 336, 342, 346, 351, 364, 376, 395, 418, 428, 432, 465, 478, 479, 493, 494, 502, 511, 517, 526, 527, 533, 563, 725, 728, 755, 756], "q = (1/2, 1/2, 1/2)": [87, 87, 94, 94, 107, 107, 119, 119, 143, 143, 145, 145, 160, 160, 180, 180, 195, 195, 208, 208, 232, 232, 238, 238, 268, 268, 271, 271, 299, 299, 317, 317, 320, 320, 380, 380, 395, 395, 415, 415, 426, 426, 432, 432, 458, 458, 493, 493, 497, 497, 533, 533, 544, 544, 557, 557, 667, 667, 743, 743], "q = (0, 1/2, 1/2)": [95, 95, 110, 110, 122, 122, 127, 127, 133, 133, 137, 137, 192, 192, 202, 202, 211, 211, 218, 218, 236, 236, 255, 255, 257, 257, 278, 278, 285, 285, 304, 304, 317, 317, 324, 324, 356, 356, 375, 375, 410, 410, 441, 441, 473, 473, 487, 487, 488, 488, 505, 505, 534, 534, 548, 548, 730, 730, 753, 753], "q = (1/2, 0, 1/2)": [96, 96, 102, 102, 117, 117, 121, 121, 133, 133, 150, 150, 182, 182, 192, 192, 220, 220, 225, 225, 226, 226, 243, 243, 244, 244, 281, 281, 300, 300, 310, 310, 322, 322, 332, 332, 366, 366, 380, 380, 421, 421, 431, 431, 471, 471, 480, 480, 498, 498, 515, 515, 529, 529, 556, 556, 710, 710, 753, 753], "q = (0, 1/2, 0)": [96, 96, 102, 102, 114, 114, 131, 131, 150, 150, 161, 161, 170, 170, 202, 202, 206, 206, 211, 211, 229, 229, 236, 236, 267, 267, 292, 292, 297, 297, 312, 312, 324, 324, 334, 334, 369, 369, 382, 382, 418, 418, 436, 436, 476, 476, 488, 488, 492, 492, 510, 510, 541, 541, 547, 547, 713, 713, 750, 750], "q = (1/2, 1/2, 0)": [98, 98, 106, 106, 115, 115, 121, 121, 129, 129, 144, 144, 154, 154, 180, 180, 205, 205, 222, 222, 231, 231, 248, 248, 274, 274, 283, 283, 306, 306, 314, 314, 338, 338, 366, 366, 375, 375, 395, 395, 417, 417, 419, 419, 481, 481, 488, 488, 511, 511, 520, 520, 538, 538, 544, 544, 688, 688, 745, 745]}, "dispersion_cm-1": {"(ζ, 0, 0)": {"ζ = 0": [0, 0, 0, 98, 109, 117, 118, 129, 155, 161, 164, 164, 166, 168, 190, 197, 198, 201, 202, 220, 222, 225, 250, 258, 265, 265, 265, 282, 292, 304, 312, 313, 320, 321, 335, 355, 361, 379, 388, 400, 432, 434, 441, 441, 449, 471, 472, 492, 494, 496, 497, 516, 531, 547, 553, 556, 670, 726, 741, 761], "ζ = 1/4*": [69, 79, 98, 100, 117, 120, 121, 141, 145, 146, 148, 162, 171, 175, 192, 193, 195, 206, 212, 214, 223, 237, 239, 257, 259, 261, 270, 281, 293, 301, 315, 319, 321, 325, 344, 355, 361, 361, 373, 375, 415, 419, 433, 445, 460, 466, 476, 486, 495, 501, 508, 523, 523, 530, 542, 559, 701, 730, 747, 760], "ζ = 1/2": [86, 86, 90, 95, 107, 114, 118, 128, 138, 142, 153, 157, 168, 188, 190, 199, 202, 216, 227, 229, 231, 241, 243, 252, 262, 264, 267, 274, 277, 281, 291, 307, 316, 316, 336, 342, 346, 351, 364, 376, 395, 418, 428, 432, 465, 478, 479, 493, 494, 502, 511, 517, 526, 527, 533, 563, 725, 728, 755, 756]}, "(0, ζ, 0)": {"ζ = 0": [0, 0, 0, 103, 108, 116, 118, 131, 157, 160, 161, 164, 168, 182, 192, 197, 201, 202, 206, 208, 220, 225, 233, 250, 258, 265, 282, 290, 294, 303, 312, 316, 320, 320, 329, 355, 362, 381, 388, 400, 427, 432, 441, 441, 451, 471, 472, 480, 492, 494, 501, 516, 544, 550, 552, 565, 670, 723, 741, 761], "ζ = 1/4*": [58, 63, 104, 105, 115, 121, 123, 127, 144, 159, 161, 172, 173, 176, 177, 184, 187, 205, 207, 214, 223, 243, 244, 248, 261, 266, 276, 293, 297, 305, 311, 314, 318, 325, 332, 353, 361, 371, 378, 398, 414, 429, 437, 443, 460, 467, 479, 487, 493, 494, 506, 513, 544, 546, 549, 556, 687, 722, 743, 759], "ζ = 1/2": [96, 96, 102, 102, 114, 114, 131, 131, 150, 150, 161, 161, 170, 170, 202, 202, 206, 206, 211, 211, 229, 229, 236, 236, 267, 267, 292, 292, 297, 297, 312, 312, 324, 324, 334, 334, 369, 369, 382, 382, 418, 418, 436, 436, 476, 476, 488, 488, 492, 492, 510, 510, 541, 541, 547, 547, 713, 713, 750, 750]}, "(0, 0, ζ)": {"ζ = 0": [0, 0, 0, 98, 116, 118, 121, 129, 155, 161, 164, 166, 168, 173, 188, 197, 201, 202, 204, 220, 222, 225, 245, 250, 258, 265, 265, 284, 292, 311, 312, 313, 320, 326, 335, 350, 355, 381, 388, 400, 432, 434, 441, 441, 451, 471, 472, 477, 492, 494, 497, 516, 531, 547, 553, 565, 670, 729, 741, 761], "ζ = 1/4*": [41, 46, 81, 93, 108, 119, 131, 143, 148, 157, 168, 170, 178, 180, 192, 194, 199, 202, 204, 209, 214, 224, 242, 245, 251, 263, 267, 275, 292, 309, 313, 319, 323, 335, 347, 349, 356, 374, 386, 390, 434, 436, 441, 444, 451, 470, 474, 478, 488, 495, 496, 520, 528, 534, 554, 563, 683, 723, 746, 760], "ζ = 1/2": [73, 73, 82, 82, 125, 125, 147, 147, 156, 156, 174, 174, 180, 180, 186, 186, 189, 189, 211, 211, 224, 224, 227, 227, 258, 258, 268, 268, 300, 300, 316, 316, 333, 333, 361, 361, 366, 366, 373, 373, 436, 436, 442, 442, 462, 462, 478, 478, 487, 487, 509, 509, 527, 527, 559, 559, 706, 706, 754, 754]}}, "density_of_states": {"bin_width_cm-1": 40, "percent_of_modes": [0, 1, 9, 9, 9, 10, 8, 8, 7, 6, 6, 5, 9, 7, 0, 0, 0, 2, 4, 0]}, "mean_frequency_cm-1": 330, "mean_frequency_by_element_cm-1": {"Ca": 207, "In": 179, "V": 299, "O": 402}, "debye_temperature_of_the_mean_frequency_K": 634, "widest_gap_cm-1": 102, "branch_groups": [{"branches": 56, "range_cm-1": [0, 565], "kinetic_energy_percent": {"O": 58, "Ca": 21, "In": 11, "V": 10}}, {"branches": 2, "range_cm-1": [667, 731], "kinetic_energy_percent": {"O": 87}}, {"branches": 2, "range_cm-1": [741, 761], "kinetic_energy_percent": {"O": 98}}], "zero_point_energy_meV_per_atom": 61.4, "vibrational_free_energy_meV_per_atom": {"50 K": 61, "100 K": 60, "200 K": 51, "298 K": 34, "600 K": -55, "1000 K": -229}, "vibrational_entropy_J_per_K_mol_atoms": {"50 K": 1.0, "100 K": 4.5, "200 K": 12.9, "298 K": 20.1, "600 K": 35.4, "1000 K": 47.6}, "isochoric_heat_capacity_J_per_K_mol_atoms": {"50 K": 2.6, "100 K": 8.2, "200 K": 16.0, "298 K": 19.8, "600 K": 23.4, "1000 K": 24.4}, "isochoric_specific_heat_at_298_K_J_per_g_K": 0.579, "mean_on_site_force_constant_N_per_m": {"Ca": 122, "In": 281, "V": 334, "O": 179}, "rms_displacement_along_one_axis_at_298_K_Å": {"Ca": 0.088, "In": 0.063, "V": 0.067, "O": 0.084}, "rms_displacement_along_one_axis_at_0_K_Å": {"Ca": 0.05, "In": 0.032, "V": 0.039, "O": 0.058}, "rms_displacement_by_axis_at_298_K_Å": {"Ca": {"a": 0.088, "b": 0.083, "c": 0.092}, "In": {"a": 0.065, "b": 0.062, "c": 0.062}, "V": {"a": 0.068, "b": 0.069, "c": 0.066}, "O": {"a": 0.084, "b": 0.083, "c": 0.085}}}, "ground_state": {"method": "r²SCAN", "program": "dft", "energy_above_hull_meV_per_atom": 89, "magnetic_order": "none"}, "notes_on_the_results": {"notes": ["The optical frequencies at Γ are without the shift of the longitudinal modes, which takes none above the highest.", "The zone's boundary is listed only where a wave doubles the cell. The softest mode there has 43% of its kinetic energy on In, 21% on O, 21% on Ca and 15% on V, and moves the atoms mostly along a. In moves furthest."]}, "run_times": {"this_property": ["r²SCAN single point, 145 runs: from 8 s (20 atoms, 128 k-points) to 56 s (40 atoms, 64 k-points) on 16 vCPUs (AMD EPYC), summing to 67 min.", "r²SCAN DFPT permittivity and Born charges with their ground state (20 atoms, 72 k-points, further k-points of its own for the field's response): 25 s on 16 vCPUs (AMD EPYC).", "phonopy, phonon spectrum and thermal properties from given force constants (20 atoms): 6 s on 4 vCPUs (AMD EPYC).", "phonopy, phonon density of states from given force constants (20 atoms): 3 s on 4 vCPUs (AMD EPYC).", "phonopy, phonon dispersion from given force constants (20 atoms): 2 s on 4 vCPUs (AMD EPYC).", "Together these used 18 vCPU-hours."]}}